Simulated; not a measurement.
{"formula": "Nb4AuAl", "space_group": "Cmmm", "property": "plasma frequency and Fermi velocity", "method": {"name": "r²SCAN", "program": "The DFT code and BoltzTraP2 26.3.1", "known_error": "In our tests on 28 metals, its plasma frequencies missed the measured ones by 13% in the median and were mostly too high, most of all in the magnets Fe and FeSn, at 1.7 and 2.6 times the measured."}, "notes": ["BoltzTraP2 interpolated the bands from 336 irreducible k-points. The sums over the Fermi surface are at 300 K, without spin–orbit coupling. The plasma frequency is Drude's, unscreened. All electrons are taken to have one mean free path λ, which isn't calculated. Correlations that make electrons heavier are left out."], "values": {"plasma_frequency_eV": 5.13, "rms_fermi_velocity_1e5_m_per_s": 4.81, "resistivity_times_mean_free_path_1e-16_ohm_m2": 10.4, "lowest_plasma_frequency_eV": 3.65, "highest_plasma_frequency_eV": 5.93, "resistivity_times_mean_free_path_along_best_axis_1e-16_ohm_m2": 7.78, "resistivity_times_mean_free_path_along_worst_axis_1e-16_ohm_m2": 17.3}, "structure": {"cell": {"a": 3.469, "b": 13.834, "c": 4.348}, "sites": [["Nb", "4i", 0, 0.3339, 0], ["Nb", "4j", 0, 0.1657, 0.5], ["Au", "2a", 0, 0, 0], ["Al", "2c", 0.5, 0, 0.5]], "relaxed_in": "r²SCAN", "starting_structure": "a guess, made by putting other elements into another crystal's structure, and relaxing or resizing it with learned potentials"}, "ground_state": {"method": "r²SCAN", "program": "dft", "energy_above_hull_meV_per_atom": 16, "magnetic_order": "none"}, "notes_on_the_results": {"notes": ["The plasma frequency is 5.93 eV along a, 5.52 along c and 3.65 along b, with a root mean square of 5.13. On their own k-mesh, these sums have 0.76 states per eV and atom at the Fermi level.", "The resistivity times λ is 7.78 × 10⁻¹⁶ Ω m² along a, 9.69 along c and 17.3 along b, with a harmonic mean of 10.4."]}, "run_times": {"this_property": ["r²SCAN single point with band energies (6 atoms, 450 k-points, bands at 156 k-points): 18 s on 4 vCPUs (AMD EPYC).", "r²SCAN single point with band energies, 2 runs (6 atoms, 450 k-points): 9 s (bands at 336 k-points) and 10 s (bands at 320 k-points) on 16 vCPUs (AMD EPYC).", "BoltzTraP2, band interpolation and Boltzmann transport, 2 runs (6 atoms, 6 bands): 5 s (156 irreducible k-points) and 6 s (336 irreducible k-points) on 4 vCPUs (AMD EPYC).", "Together these used 7.0 vCPU-minutes."]}}